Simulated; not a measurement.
{"material": "Ia-3 In₂O₃(110) on Cmcm CaPtO₃(110)", "family": "junctions of semiconductors and insulators", "design": {"substrate": "CaPtO3", "film": "In2O3", "fit": 1}, "method": "One abrupt interface between two stoichiometric slabs in vacuum, at 0 K, with the film strained to the substrate. Indices are on the axes of each space group's standard setting. Each crystal was relaxed beforehand in r²SCAN+rVV10 in VASP. The learned potential PET-MAD ranked its faces and endings, and with D3 chose the arrangement, and but for magnetic metals and some other magnets set the film's thinning and inner displacements and each slab's far face, which DFT holds as they are. r²SCAN+rVV10 in our DFT code (PAW, 480 eV, dipole correction) relaxed up to 6 Å on each side of the interface, and the same atoms of each slab alone, for up to three pairs of endings. The values are those of the pair with the highest work of separation less the cost of its two cuts, which is the potential's less what the bare slabs gain in DFT. Band edges are those of the unstrained bulk crystals in HSE06, plus any spin–orbit shift from r²SCAN in VASP, lined up by the atoms' potentials in each slab's middle, and followed to the interface along any field there.", "check_against_measurements": {"summary": "The valence offsets were compared with published measurements on 103 pairs, whatever face was measured, and the conduction offsets on 40, many of them derived from measured gaps. They were 0.91 and 0.93 eV off (root mean square). Half of the valence offsets were within 0.38 eV, but 19 missed by over 1 eV, and the worst by 3.9 eV. Sorted afterwards, those with a face that is said to be made neutral by a partly filled plane, or with a warning of a field, did no better than predicting no change, and those with a gap of over 6 eV were about 1.2 eV off. The work and the dipole are unchecked. About a fifth of the library was added after this comparison: most of its magnets, ordered alloys and semimetals, every crystal of over 24 atoms, and those with Pr, Nd or a noble gas.", "properties": {"valence offset": {"bar": "missed, with a mean error in a change of 0.92 eV, against a bar of 0.35 and 1.76 for predicting no change", "least_change_taken_as_resolved": "0.95 eV"}, "conduction offset": {"bar": "missed, with a mean error in a change of 0.70 eV, against a bar of 0.35 and 1.42 for predicting no change", "least_change_taken_as_resolved": "0.95 eV"}}}, "known_limit": "Our DFT code often warns that a k-mesh, which is shifted off Γ, lacks the crystal's symmetry. For 107 bulk crystals with that warning, the HSE06 gaps were within 0.1 eV of VASP's. Its effect on the slabs is untested.", "warnings": ["Only those faces of In₂O₃ that have small cells were tried, so it may have one of lower energy.", "Nothing tests how far the two crystals would react in time, or whether this interface could be grown. Other faces, endings or oxygen contents can give very different values."], "caution": "Some of these results are doubtful; see the notes after them.", "substrate": {"formula": "CaPtO3", "space_group": "Cmcm", "lattice_lengths_A": [3.142, 9.849, 7.357], "face": "(110)", "cells_in_the_ending": 1, "outer_planes_before_relaxing": "O₂, Ca at 0.4 Å, Pt₂O at 1.0 Å, O at 1.4 Å", "on_the_relaxed_bare_face": "each element's outermost atom lies at a depth of 0.0 Å for O, 0.4 Å for Ca and 1.1 Å for Pt", "hse06_gap_eV": 3.11, "r2scan_rvv10_gap_without_spin_orbit_coupling_eV": 1.64, "spin_orbit_coupling_included": true, "bare_ionisation_energy_eV": 6.28, "bare_electron_affinity_eV": 3.17}, "film": {"formula": "In2O3", "space_group": "Ia-3", "lattice_lengths_A": [10.15, 10.15, 10.15], "face": "(110)", "cells_in_the_ending": 1, "outer_planes_before_relaxing": "In₃O₃, InO₃ at 0.4 Å, InO₃ at 1.8 Å, In₃O₂ at 2.1 Å", "on_the_relaxed_bare_face": "each element's outermost atom lies at a depth of 0.0 Å for O and 0.3 Å for In", "note": "The lattice lengths are the unstrained crystal's, and the bare levels the strained film's.", "hse06_gap_eV": 2.6, "r2scan_rvv10_gap_without_spin_orbit_coupling_eV": 1.61, "spin_orbit_coupling_included": true, "bare_ionisation_energy_eV": 7.11, "bare_electron_affinity_eV": 4.51}, "fit": "1 cell of In₂O₃(110) on 2 of CaPtO₃(110), with [1-1-1] along [1-1-2], in 76.1 Å² and 280 atoms; the film is strained by +2.5% and +1.8% in the plane and −1.8% along its normal", "values": {"valence_offset_eV": -1.39, "conduction_offset_eV": -1.9, "work_of_separation_J_per_m2": 2.12, "shortest_distance_across_A": 2.05, "interface_dipole_eV": -0.56, "alignment": "staggered (type II), with the lower conduction edge in In₂O₃ and the higher valence edge in CaPtO₃"}, "standard_errors": {}, "definitions": {"valence_offset_eV": "The film's valence edge less the substrate's.", "conduction_offset_eV": "The film's conduction edge less the substrate's.", "work_of_separation_J_per_m2": "The energy to part the interface into two relaxed slabs, with the film still strained.", "shortest_distance_across_A": "The shortest distance between an atom of the substrate and one of the film.", "interface_dipole_eV": "How far joining raises the film's levels against the substrate's, from where a common vacuum level puts them."}, "search": ["the learned potential PET-MAD, with D3's dispersion, relaxed 96 placings of 4 pairs of endings, and has a work of separation of 2.21 J/m² for this one", "CaPtO₃ ends, before relaxing and in one cell of its face, in O₂, Ca at 0.4 Å, Pt₂O at 1.0 Å, O at 1.4 Å", "In₂O₃ ends, before relaxing and in one cell of its face, in In₃O₃, InO₃ at 0.4 Å, InO₃ at 1.8 Å, In₃O₂ at 2.1 Å"], "other_endings": ["in the same DFT with CaPtO₃ ending in O, O at 0.8 Å, Ca at 1.1 Å, Pt₂O at 1.8 Å (the cut goes through a plane of O₂, and leaves it partly filled, with O) and In₂O₃ ending in InO₃, In₃O₂ at 0.4 Å, O at 0.6 Å, In₃O₃ at 2.0 Å, which ranks 0.33 J/m² behind: valence offset −1.28 eV, conduction offset −1.78 eV, dipole −0.87 eV and work of separation 1.96 J/m², with a bare ionisation energy of 6.76 eV for CaPtO₃, a bare ionisation energy of 7.16 eV for In₂O₃ and O–Pt nearest across (its joined cell's furthest atom, of O, moved 1.24 Å; less sure, for states deep in a bare slab's gap and a rearranged joined cell)", "in the same DFT with In₂O₃ ending in InO₃, In₃O₂ at 0.4 Å, O at 0.6 Å, In₃O₃ at 2.0 Å, which ranks 0.38 J/m² behind: valence offset −0.76 eV, conduction offset −1.26 eV, dipole +0.13 eV and work of separation 1.74 J/m², with a bare ionisation energy of 7.16 eV for In₂O₃ and O–Pt nearest across (its joined cell's furthest atom, of O, moved 1.26 Å; less sure, for next to no gap in the joined cell, states deep in a bare slab's gap, a rearranged joined cell and the start of a reaction or of mixing)"], "bonding": "shortest distance across 2.05 Å (O–Pt, the film's atom first); contacts within 1.17 times their covalent radii and 0.7 Å of both atoms' shortest: O–Pt 5.3 per nm² at 2.05–2.19 Å, In–O 7.9 per nm² at 2.10–2.31 Å, O–Ca 6.6 per nm² at 2.35–2.56 Å, In–Ca 1.3 per nm² at 2.92 Å", "structure": {"cell_A": [[5.169, 7.357, 0.0], [-5.169, 7.357, 0.0], [0.0, 0.0, 57.6]], "symbols": "O O Ca O Pt Pt O Ca O O O O Ca O Pt Pt O Ca O O O O Ca O Pt Pt O Ca O O O O Ca O Pt Pt O Ca O O O O Ca O Pt Pt O Ca O O O O Ca O Pt Pt O Ca O O O O Ca O Pt Pt O Ca O O O O Ca O Pt Pt O Ca O O O O Ca O Pt Pt O Ca O O O O Ca O Pt Pt O Ca O O O O Ca O Pt Pt O Ca O O O O Ca O Pt Pt O Ca O O O O Ca O Pt Pt O Ca O O O O Ca O Pt Pt O Ca O O O O Ca O Pt Pt O Ca O O O O Ca O Pt Pt O Ca O O O O In O In In O In O O In O O O In In O O O In O O In O In In O In O O In O O O In In O O O In O O In O In In O In O O In O O O In In O O O In O O In O In In O In O O In O O O In In O O O In O O In O In In O In O O In O O O In In O O O In O O In O In In O In O O In O O O In In O O O In", "substrate_atoms": 160, "positions_from_the_learned_potential_A": [[3.3, 7.21, 6.74], [-1.87, 11.2, 6.74], [-0.74, 9.21, 7.17], [1.18, 5.52, 7.46], [1.82, 3.72, 7.92], [-3.35, 7.33, 7.92], [-2.69, 9.2, 8.22], [-0.92, 12.88, 8.19], [-0.05, 7.68, 8.96], [-0.05, 10.72, 8.96], [2.25, 7.06, 9.84], [2.25, 3.98, 9.84], [-1.7, 9.2, 10.2], [-0.19, 12.87, 10.51], [0.56, 3.68, 10.88], [-4.61, 7.36, 10.88], [-3.84, 9.2, 11.15], [2.97, 5.52, 11.57], [-1.13, 7.7, 11.99], [-1.13, 10.69, 11.99], [1.29, 7.01, 12.76], [1.29, 4.03, 12.76], [-2.73, 9.2, 13.13], [-1.17, 12.87, 13.63], [-0.39, 11.04, 13.88], [-0.39, 7.36, 13.88], [0.38, 1.84, 14.12], [1.94, 5.52, 14.62], [-2.08, 7.7, 14.99], [-2.08, 10.69, 14.99], [0.34, 7.01, 15.76], [0.34, 4.03, 15.76], [-3.68, 9.2, 16.12], [3.04, 5.52, 16.62], [-1.35, 11.04, 16.87], [-1.35, 7.36, 16.87], [-0.57, 9.2, 17.12], [0.99, 5.52, 17.61], [-3.04, 7.7, 17.98], [2.13, 3.33, 17.98], [4.55, 7.01, 18.75], [-0.62, 11.38, 18.75], [0.53, 1.84, 19.12], [2.09, 5.52, 19.61], [-2.3, 11.04, 19.86], [-2.3, 7.36, 19.86], [-1.52, 9.2, 20.11], [0.03, 5.52, 20.61], [-3.99, 7.7, 20.97], [1.18, 3.33, 20.97], [3.6, 7.01, 21.74], [-1.57, 11.38, 21.74], [-0.42, 9.2, 22.11], [1.13, 5.52, 22.61], [1.91, 3.68, 22.86], [-3.26, 7.36, 22.86], [-2.48, 9.2, 23.1], [-0.92, 12.87, 23.6], [0.22, 0.35, 23.97], [0.22, 3.33, 23.97], [2.66, 7.02, 24.73], [2.64, 4.02, 24.73], [-1.41, 9.2, 25.14], [0.2, 5.52, 25.58], [0.96, 3.68, 25.84], [-4.24, 7.35, 25.86], [-3.47, 9.19, 26.13], [3.31, 5.52, 26.67], [-0.73, 7.69, 26.91], [-0.69, 10.71, 26.92], [1.76, 7.01, 27.67], [1.67, 4.01, 27.71], [-2.52, 9.01, 28.21], [-0.78, 12.89, 28.77], [-0.05, 3.71, 28.83], [-5.12, 7.36, 28.93], [0.64, 1.88, 29.4], [2.21, 5.17, 29.69], [-1.62, 7.48, 29.8], [-1.67, 10.51, 29.53], [-1.87, 7.21, 6.74], [-1.87, 3.85, 6.74], [-0.74, 1.85, 7.17], [1.18, 12.88, 7.46], [1.82, 11.08, 7.92], [1.82, 7.33, 7.92], [2.48, 9.2, 8.22], [-0.92, 5.53, 8.19], [-0.05, 0.32, 8.96], [-0.05, 3.36, 8.96], [-2.92, 7.06, 9.84], [2.25, 11.33, 9.84], [3.47, 9.2, 10.2], [-0.19, 5.52, 10.51], [0.56, 11.04, 10.88], [0.56, 7.36, 10.88], [1.33, 9.2, 11.15], [-2.2, 5.52, 11.57], [4.04, 7.7, 11.99], [-1.13, 3.33, 11.99], [-3.88, 7.01, 12.76], [1.29, 11.38, 12.76], [2.44, 9.2, 13.13], [-1.17, 5.52, 13.63], [-0.39, 3.68, 13.88], [4.77, 7.36, 13.88], [0.38, 9.2, 14.12], [-3.23, 5.52, 14.62], [3.09, 7.7, 14.99], [-2.08, 3.33, 14.99], [-4.83, 7.01, 15.76], [0.34, 11.38, 15.76], [1.49, 9.2, 16.12], [-2.13, 5.52, 16.62], [-1.35, 3.68, 16.87], [3.82, 7.36, 16.87], [-0.57, 1.84, 17.12], [0.99, 12.87, 17.61], [2.13, 7.7, 17.98], [2.13, 10.69, 17.98], [-0.62, 7.01, 18.75], [-0.62, 4.03, 18.75], [0.53, 9.2, 19.12], [-3.08, 5.52, 19.61], [-2.3, 3.68, 19.86], [2.86, 7.36, 19.86], [3.64, 9.2, 20.11], [0.03, 12.87, 20.61], [1.18, 7.7, 20.97], [1.18, 10.69, 20.97], [-1.57, 7.01, 21.74], [-1.57, 4.03, 21.74], [-0.42, 1.84, 22.11], [1.13, 12.87, 22.61], [1.91, 11.04, 22.86], [1.91, 7.36, 22.86], [2.69, 9.2, 23.1], [-0.92, 5.52, 23.6], [0.22, 7.7, 23.97], [0.22, 10.69, 23.97], [-2.55, 7.02, 24.74], [-2.5, 4.01, 24.72], [3.77, 9.19, 25.15], [0.17, 12.87, 25.6], [0.98, 11.03, 25.82], [0.98, 7.36, 25.83], [1.73, 9.2, 26.14], [-1.87, 5.53, 26.56], [4.45, 7.69, 27.05], [-0.71, 3.33, 26.96], [-3.52, 6.95, 27.71], [1.76, 11.38, 27.67], [2.69, 9.11, 28.27], [-0.76, 5.52, 28.55], [0.04, 11.03, 28.76], [0.07, 7.34, 28.76], [0.65, 9.2, 29.28], [-2.92, 5.37, 29.53], [3.71, 7.64, 30.24], [-1.76, 3.31, 29.77], [-2.28, 9.39, 50.86], [-2.3, 5.96, 50.79], [1.47, 11.73, 50.53], [2.21, 5.74, 50.59], [1.58, 7.71, 50.44], [-3.59, 7.71, 50.43], [0.82, 9.69, 50.58], [1.63, 3.68, 50.28], [0.22, 2.04, 50.33], [0.16, 13.35, 50.37], [-0.98, 9.31, 49.15], [3.09, 7.96, 48.98], [-2.52, 3.92, 48.89], [0.18, 7.42, 48.9], [-1.33, 5.85, 48.83], [3.79, 5.87, 48.91], [0.22, 4.35, 48.7], [-2.52, 7.76, 48.58], [-2.06, 11.15, 48.67], [-0.95, 2.43, 48.61], [0.23, 13.09, 47.41], [0.18, 9.71, 47.36], [1.63, 7.97, 47.26], [0.63, 2.03, 47.11], [1.6, 11.37, 47.02], [1.61, 4.04, 47.05], [2.58, 6.03, 47.02], [-3.6, 7.43, 46.81], [-2.16, 5.67, 46.78], [2.97, 9.62, 46.75], [-0.98, 12.96, 45.53], [0.14, 4.3, 45.47], [0.58, 7.64, 45.47], [-2.21, 11.05, 45.39], [-0.67, 9.54, 45.31], [-0.63, 2.19, 45.31], [-2.2, 8.03, 45.22], [0.58, 11.43, 45.14], [-5.03, 7.43, 45.15], [-0.99, 6.12, 45.08], [2.95, 9.42, 43.87], [3.01, 6.03, 43.81], [1.57, 4.28, 43.78], [-2.59, 5.7, 43.61], [-3.58, 7.7, 43.55], [1.59, 7.7, 43.55], [0.61, 2.34, 43.49], [1.62, 11.12, 43.32], [0.17, 9.37, 43.29], [0.23, 5.98, 43.23], [-1.0, 1.92, 42.01], [-2.12, 7.98, 41.95], [2.6, 3.97, 41.95], [-4.95, 7.37, 41.87], [3.85, 5.86, 41.79], [-1.36, 5.86, 41.78], [0.22, 11.71, 41.7], [2.6, 7.76, 41.62], [-2.12, 3.74, 41.63], [-1.0, 9.8, 41.56], [0.23, 5.74, 40.34], [0.17, 2.36, 40.28], [-3.55, 7.96, 40.26], [0.6, 9.38, 40.09], [1.59, 4.02, 40.03], [1.59, 11.38, 40.02], [-2.59, 6.02, 39.96], [1.57, 7.45, 39.79], [3.01, 5.69, 39.77], [-2.21, 9.66, 39.71], [-0.98, 5.6, 38.49], [0.14, 11.66, 38.43], [-4.59, 7.64, 38.43], [-2.21, 3.69, 38.35], [-0.67, 2.19, 38.26], [-0.63, 9.54, 38.27], [2.97, 8.03, 38.18], [0.58, 4.08, 38.1], [0.13, 7.43, 38.1], [4.18, 6.12, 38.04], [-2.22, 9.42, 36.82], [-2.16, 6.03, 36.76], [1.57, 11.64, 36.73], [2.58, 5.7, 36.56], [1.59, 7.7, 36.5], [-3.58, 7.7, 36.5], [0.61, 9.7, 36.44], [1.62, 3.77, 36.27], [0.17, 2.01, 36.25], [0.23, 13.34, 36.19], [-1.01, 9.26, 34.92], [3.08, 8.03, 34.96], [-2.53, 4.0, 34.9], [0.22, 7.39, 34.81], [-1.32, 5.87, 34.79], [3.82, 5.89, 34.75], [0.23, 4.35, 34.54], [-2.6, 7.69, 34.65], [-2.11, 11.11, 34.6], [-0.97, 2.46, 34.53], [0.33, 13.21, 33.3], [0.36, 9.79, 33.24], [1.67, 8.08, 33.29], [0.64, 2.01, 32.88], [1.65, 11.4, 32.96], [1.63, 4.06, 32.96], [2.52, 6.22, 32.96], [-3.4, 7.53, 32.71], [-2.11, 5.57, 32.64], [3.01, 9.68, 32.67], [-0.79, 13.21, 31.51], [0.37, 4.24, 30.89], [1.02, 7.01, 30.54], [-1.93, 11.48, 31.74], [-0.76, 9.74, 31.26], [-0.69, 2.16, 31.19], [-1.41, 8.14, 32.35], [0.63, 11.44, 30.76], [-4.24, 6.9, 30.75], [-0.68, 6.32, 31.38]], "relaxed_positions_A": [[3.3, 7.21, 6.74], [-1.87, 11.2, 6.74], [-0.74, 9.21, 7.17], [1.18, 5.52, 7.46], [1.82, 3.72, 7.92], [-3.35, 7.33, 7.92], [-2.69, 9.2, 8.22], [-0.92, 12.88, 8.19], [-0.05, 7.68, 8.96], [-0.05, 10.72, 8.96], [2.25, 7.06, 9.84], [2.25, 3.98, 9.84], [-1.7, 9.2, 10.2], [-0.19, 12.87, 10.51], [0.56, 3.68, 10.88], [-4.61, 7.36, 10.88], [-3.84, 9.2, 11.15], [2.97, 5.52, 11.57], [-1.13, 7.7, 11.99], [-1.13, 10.69, 11.99], [1.29, 7.01, 12.76], [1.29, 4.03, 12.76], [-2.73, 9.2, 13.13], [-1.17, 12.87, 13.63], [-0.39, 11.04, 13.88], [-0.39, 7.36, 13.88], [0.38, 1.84, 14.12], [1.94, 5.52, 14.62], [-2.08, 7.7, 14.99], [-2.08, 10.69, 14.99], [0.34, 7.01, 15.76], [0.34, 4.03, 15.76], [-3.68, 9.2, 16.12], [3.04, 5.52, 16.62], [-1.35, 11.04, 16.87], [-1.35, 7.36, 16.87], [-0.57, 9.2, 17.12], [0.99, 5.52, 17.61], [-3.04, 7.7, 17.98], [2.13, 3.33, 17.98], [4.55, 7.01, 18.75], [-0.62, 11.38, 18.75], [0.53, 1.84, 19.12], [2.09, 5.52, 19.61], [-2.3, 11.04, 19.86], [-2.3, 7.36, 19.86], [-1.52, 9.2, 20.11], [0.03, 5.52, 20.61], [-3.99, 7.7, 20.97], [1.18, 3.33, 20.97], [3.6, 7.01, 21.74], [-1.57, 11.38, 21.74], [-0.42, 9.2, 22.11], [1.13, 5.52, 22.61], [1.91, 3.68, 22.86], [-3.26, 7.36, 22.86], [-2.48, 9.2, 23.1], [-0.92, 12.87, 23.6], [0.22, 0.35, 23.97], [0.22, 3.33, 23.97], [2.66, 7.01, 24.73], [2.64, 4.03, 24.74], [-1.4, 9.2, 25.13], [0.19, 5.52, 25.59], [0.96, 3.68, 25.84], [-4.24, 7.35, 25.85], [-3.46, 9.19, 26.12], [3.31, 5.53, 26.65], [-0.72, 7.7, 26.92], [-0.68, 10.71, 26.91], [1.77, 7.01, 27.68], [1.67, 4.03, 27.71], [-2.5, 9.01, 28.18], [-0.77, 12.89, 28.76], [-0.05, 3.72, 28.82], [-5.11, 7.36, 28.92], [0.65, 1.89, 29.38], [2.22, 5.2, 29.64], [-1.6, 7.53, 29.83], [-1.66, 10.52, 29.5], [-1.87, 7.21, 6.74], [-1.87, 3.85, 6.74], [-0.74, 1.85, 7.17], [1.18, 12.88, 7.46], [1.82, 11.08, 7.92], [1.82, 7.33, 7.92], [2.48, 9.2, 8.22], [-0.92, 5.53, 8.19], [-0.05, 0.32, 8.96], [-0.05, 3.36, 8.96], [-2.92, 7.06, 9.84], [2.25, 11.33, 9.84], [3.47, 9.2, 10.2], [-0.19, 5.52, 10.51], [0.56, 11.04, 10.88], [0.56, 7.36, 10.88], [1.33, 9.2, 11.15], [-2.2, 5.52, 11.57], [4.04, 7.7, 11.99], [-1.13, 3.33, 11.99], [-3.88, 7.01, 12.76], [1.29, 11.38, 12.76], [2.44, 9.2, 13.13], [-1.17, 5.52, 13.63], [-0.39, 3.68, 13.88], [4.77, 7.36, 13.88], [0.38, 9.2, 14.12], [-3.23, 5.52, 14.62], [3.09, 7.7, 14.99], [-2.08, 3.33, 14.99], [-4.83, 7.01, 15.76], [0.34, 11.38, 15.76], [1.49, 9.2, 16.12], [-2.13, 5.52, 16.62], [-1.35, 3.68, 16.87], [3.82, 7.36, 16.87], [-0.57, 1.84, 17.12], [0.99, 12.87, 17.61], [2.13, 7.7, 17.98], [2.13, 10.69, 17.98], [-0.62, 7.01, 18.75], [-0.62, 4.03, 18.75], [0.53, 9.2, 19.12], [-3.08, 5.52, 19.61], [-2.3, 3.68, 19.86], [2.86, 7.36, 19.86], [3.64, 9.2, 20.11], [0.03, 12.87, 20.61], [1.18, 7.7, 20.97], [1.18, 10.69, 20.97], [-1.57, 7.01, 21.74], [-1.57, 4.03, 21.74], [-0.42, 1.84, 22.11], [1.13, 12.87, 22.61], [1.91, 11.04, 22.86], [1.91, 7.36, 22.86], [2.69, 9.2, 23.1], [-0.92, 5.52, 23.6], [0.22, 7.7, 23.97], [0.22, 10.69, 23.97], [-2.55, 7.01, 24.74], [-2.5, 4.03, 24.72], [3.78, 9.19, 25.13], [0.17, 12.87, 25.6], [0.98, 11.04, 25.82], [0.98, 7.36, 25.82], [1.74, 9.2, 26.13], [-1.87, 5.54, 26.56], [4.45, 7.7, 27.04], [-0.7, 3.33, 26.96], [-3.51, 6.95, 27.7], [1.77, 11.39, 27.66], [2.71, 9.11, 28.23], [-0.77, 5.53, 28.57], [0.05, 11.04, 28.74], [0.08, 7.36, 28.77], [0.67, 9.21, 29.27], [-2.92, 5.37, 29.5], [3.72, 7.63, 30.22], [-1.76, 3.32, 29.76], [-2.29, 9.36, 50.81], [-2.32, 5.94, 50.74], [1.45, 11.71, 50.49], [2.19, 5.72, 50.54], [1.57, 7.69, 50.39], [-3.6, 7.69, 50.38], [0.8, 9.67, 50.54], [1.62, 3.66, 50.23], [0.21, 2.02, 50.28], [0.15, 13.33, 50.32], [-1.0, 9.29, 49.1], [3.08, 7.94, 48.94], [-2.54, 3.9, 48.84], [0.16, 7.4, 48.85], [-1.34, 5.83, 48.78], [3.78, 5.84, 48.87], [0.2, 4.33, 48.65], [-2.53, 7.73, 48.53], [-2.08, 11.13, 48.62], [-0.96, 2.4, 48.56], [0.21, 13.07, 47.37], [0.17, 9.69, 47.31], [1.61, 7.95, 47.22], [0.62, 2.01, 47.06], [1.59, 11.35, 46.97], [1.59, 4.02, 47.01], [2.57, 6.01, 46.98], [-3.62, 7.41, 46.76], [-2.18, 5.65, 46.74], [2.95, 9.6, 46.7], [-1.0, 12.94, 45.48], [0.12, 4.28, 45.42], [0.57, 7.62, 45.43], [-2.22, 11.03, 45.35], [-0.68, 9.52, 45.26], [-0.65, 2.17, 45.26], [-2.22, 8.01, 45.17], [0.57, 11.41, 45.09], [-5.05, 7.41, 45.1], [-1.0, 6.1, 45.03], [2.94, 9.4, 43.82], [3.0, 6.01, 43.76], [1.55, 4.26, 43.73], [-2.61, 5.68, 43.56], [-3.59, 7.68, 43.5], [1.58, 7.68, 43.5], [0.59, 2.32, 43.44], [1.6, 11.1, 43.27], [0.15, 9.35, 43.24], [0.21, 5.96, 43.18], [-1.01, 1.9, 41.97], [-2.14, 7.95, 41.9], [2.59, 3.95, 41.9], [-4.97, 7.35, 41.83], [3.83, 5.84, 41.74], [-1.37, 5.84, 41.74], [0.21, 11.69, 41.65], [2.59, 7.74, 41.57], [-2.14, 3.72, 41.58], [-1.02, 9.78, 41.51], [0.21, 5.72, 40.29], [0.16, 2.33, 40.24], [-3.57, 7.93, 40.21], [0.59, 9.36, 40.04], [1.58, 4.0, 39.98], [1.58, 11.36, 39.98], [-2.6, 6.0, 39.91], [1.55, 7.43, 39.74], [3.0, 5.67, 39.72], [-2.23, 9.64, 39.66], [-1.0, 5.58, 38.44], [0.12, 11.64, 38.38], [-4.6, 7.62, 38.38], [-2.22, 3.67, 38.3], [-0.68, 2.16, 38.22], [-0.65, 9.52, 38.22], [2.95, 8.01, 38.13], [0.57, 4.06, 38.05], [0.12, 7.41, 38.05], [4.17, 6.1, 37.99], [-2.23, 9.4, 36.77], [-2.17, 6.01, 36.71], [1.55, 11.62, 36.68], [2.56, 5.68, 36.52], [1.58, 7.68, 36.45], [-3.59, 7.68, 36.45], [0.59, 9.68, 36.39], [1.6, 3.74, 36.22], [0.15, 1.99, 36.2], [0.21, 13.32, 36.14], [-1.03, 9.23, 34.83], [3.07, 8.01, 34.92], [-2.54, 3.98, 34.86], [0.21, 7.36, 34.77], [-1.34, 5.85, 34.74], [3.81, 5.86, 34.7], [0.22, 4.33, 34.51], [-2.62, 7.66, 34.62], [-2.13, 11.09, 34.56], [-0.99, 2.44, 34.48], [0.33, 13.2, 33.27], [0.36, 9.77, 33.21], [1.67, 8.06, 33.23], [0.63, 2.0, 32.87], [1.64, 11.38, 32.89], [1.62, 4.05, 32.9], [2.51, 6.19, 32.93], [-3.41, 7.52, 32.67], [-2.12, 5.56, 32.61], [3.01, 9.67, 32.64], [-0.77, 13.17, 31.47], [0.37, 4.25, 30.91], [1.02, 7.02, 30.55], [-1.92, 11.45, 31.71], [-0.77, 9.7, 31.22], [-0.69, 2.15, 31.16], [-1.42, 8.14, 32.38], [0.64, 11.44, 30.77], [-4.24, 6.9, 30.72], [-0.67, 6.3, 31.37]], "largest_force_eV_per_A": 0.048}, "notes_on_the_results": {"warnings": ["Alone, the slab of CaPtO₃ has states deep in its gap, as a face that isn't fully reconstructed does. Its bare levels, the dipole and the work may therefore be far from a real surface's, and so may the line-up where the crystals hardly bond.", "The joined cell has rearranged, moving an atom of O in In₂O₃ by 1.5 Å, and another search could end elsewhere.", "The crystals have begun to react or mix, and the values include that. These atoms have lost at least half of their shortest bonds to their own crystal, and are bonded to the other: 1 O of In₂O₃ (from In to Pt)."]}, "run_times": ["structure search with the learned potential PET-MAD and D3 (280 atoms): 1,247 s on 16 vCPUs (AMD EPYC).", "r²SCAN+rVV10 potentials and edges of a bulk crystal in our DFT code, 2 runs (10 to 40 atoms): 5 to 42 s each on 16 vCPUs (AMD EPYC, Intel Xeon).", "HSE06 band edges of a bulk crystal in our DFT code (10 atoms): 6 s on 16 vCPUs (AMD EPYC).", "HSE06 band edges of a bulk crystal in our DFT code (40 atoms): 15 s on 60 vCPUs (AMD EPYC).", "r²SCAN+rVV10 relaxation of a slab in our DFT code, 7 runs (120 to 280 atoms): 131 to 2,312 s each on 16 vCPUs (AMD EPYC, Intel Xeon).", "r²SCAN+rVV10 single point of a slab in our DFT code, 3 runs (280 atoms): 417 to 706 s each on 60 vCPUs (AMD EPYC, Intel Xeon).", "r²SCAN+rVV10 single point of a slab in our DFT code, 4 runs (120 to 160 atoms): 146 to 164 s each on 16 vCPUs (AMD EPYC)."]}